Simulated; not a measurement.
{"material": "P6₃/mmc La(0001) on Cc Cu₂SiS₃(010)", "family": "metals on semiconductors and insulators", "design": {"substrate": "Cu2SiS3", "film": "La", "fit": 1}, "method": "One abrupt interface between two stoichiometric slabs in vacuum, at 0 K, with the film strained to the substrate. Indices are on the axes of each space group's standard setting. Each crystal was relaxed beforehand in r²SCAN+rVV10 in VASP. The learned potential PET-MAD ranked its faces and endings, and with D3 chose the arrangement, and but for magnetic metals and some other magnets set the film's thinning and inner displacements and each slab's far face, which DFT holds as they are. r²SCAN+rVV10 in our DFT code (PAW, 480 eV, dipole correction) relaxed up to 6 Å on each side of the interface, and the same atoms of each slab alone, for up to three pairs of endings. The values are those of the pair with the highest work of separation less the cost of its two cuts, which is the potential's less what the bare slabs gain in DFT. Band edges are those of the unstrained bulk crystals in HSE06, plus any spin–orbit shift from r²SCAN in VASP, lined up by the atoms' potentials in each slab's middle, and followed to the interface along any field there.", "check_against_measurements": {"summary": "The barriers were compared with published measurements on 249 pairs, whatever face was measured and with a pair's two barriers related by its measured gap, and were 0.45 eV off for electrons and 0.53 for holes (root mean square), with the largest misses on wide gaps. Their differences between two substrates under one metal beat predicting none, though for electrons only narrowly without the gaps of over 5 eV, but those between two metals on one substrate didn't: they were 0.44 eV off against 0.38, though 70% of those measured at 0.2 eV or more had the right sign. The works were compared with those of 62 pairs, mostly from liquid drops on ceramics or glass and then raised by 28% (the median by which the solid metals' calculated surface energies exceed their liquids' measured surface tensions), and were 0.76 J/m² too high on average, most of all on nitrides, SiC and diamond, and their differences were worse than predicting none (1.04 against 0.54 J/m²). The dipole is unchecked. Where two metals' barriers were calculated to differ by 0.65 eV or more, the measured difference was typically a third of that, so a ranking of metals is the calculation's, and may not hold in real contacts. The 25 electron barriers that were calculated at 0.6 eV or less, with 1.5 eV or more for holes, were 0.5 eV too low on average. About a fifth of the library was added after this comparison: most of its magnets, ordered alloys and semimetals, every crystal of over 24 atoms, and those with Pr, Nd or a noble gas. Eleven electron barriers with those metals, seven of them Cr's, were then 0.77 eV off, or 0.43 without Cr on BN, which was 2.2 eV too low. Three more were stopped unfinished.", "properties": {"electron barrier": {"bar": "missed, with an error in a change of substrate of 0.63 eV, against a bar of 0.40 and 1.31 for predicting no change", "least_change_taken_as_resolved": "0.65 eV"}, "hole barrier": {"bar": "missed, with an error in a change of substrate of 0.80 eV, against a bar of 0.40 and 1.71 for predicting no change", "least_change_taken_as_resolved": "0.8 eV"}}, "failed": {"a barrier's change between two metals on one substrate": "an error of 0.44 eV, against a bar of 0.40 and 0.38 for predicting no change", "work of separation": "an error in a change of 1.04 J/m², against a bar of 0.45 and 0.54 for predicting no change"}}, "known_limit": "Against measurements of liquid metals on crystals with a gap, this method's works of separation did worse than predicting no change. They are those of ideal, clean faces, and can be many times the measured ones, above all on diamond, SiC and nitrides. Our DFT code often warns that a k-mesh, which is shifted off Γ, lacks the crystal's symmetry. For 107 bulk crystals with that warning, the HSE06 gaps were within 0.1 eV of VASP's. Its effect on the slabs is untested.", "warnings": ["Nothing tests how far the two crystals would react in time, or whether this interface could be grown. Other faces, endings or oxygen contents can give very different values."], "caution": "Some of these results are doubtful; see the notes after them.", "substrate": {"formula": "Cu2SiS3", "space_group": "Cc", "lattice_lengths_A": [6.284, 11.067, 6.266], "face": "(010)", "cells_in_the_ending": 1, "outer_planes_before_relaxing": "CuSiS₂, Cu₂S₂ at 1.9 Å", "on_the_relaxed_bare_face": "each element's outermost atom lies at a depth of 0.0 Å for S, 0.8 Å for Cu and 0.9 Å for Si", "hse06_gap_eV": 2.51, "r2scan_rvv10_gap_without_spin_orbit_coupling_eV": 1.66, "spin_orbit_coupling_included": true, "bare_ionisation_energy_eV": 6.07, "bare_electron_affinity_eV": 3.56}, "film": {"formula": "La", "space_group": "P6_3/mmc", "lattice_lengths_A": [3.75, 3.75, 11.956], "face": "(0001)", "cells_in_the_ending": 1, "outer_planes_before_relaxing": "La, La at 3.0 Å", "note": "The lattice lengths are the unstrained crystal's, and the bare levels the strained film's.", "bare_work_function_eV": 3.23}, "fit": "12 cells of La(0001) on 4 of Cu₂SiS₃(010), with [11-20] along [101], in 149.5 Å² and 240 atoms; the film is strained by +4.4% and −2.0% in the plane and −1.3% along its normal", "values": {"electron_barrier_eV": 0.95, "hole_barrier_eV": 1.56, "work_of_separation_J_per_m2": 2.25, "shortest_distance_across_A": 2.8, "interface_dipole_eV": -1.28}, "standard_errors": {}, "definitions": {"electron_barrier_eV": "The substrate's conduction edge less the Fermi level.", "hole_barrier_eV": "The Fermi level less the substrate's valence edge.", "work_of_separation_J_per_m2": "The energy to part the interface into two relaxed slabs, with the film still strained.", "shortest_distance_across_A": "The shortest distance between an atom of the substrate and one of the film.", "interface_dipole_eV": "How far joining raises the film's levels against the substrate's, from where a common vacuum level puts them."}, "search": ["the learned potential PET-MAD, with D3's dispersion, relaxed 32 placings, and has a work of separation of 2.14 J/m² for this one", "Cu₂SiS₃ ends, before relaxing and in one cell of its face, in CuSiS₂, Cu₂S₂ at 1.9 Å", "La ends, before relaxing and in one cell of its face, in La, La at 3.0 Å"], "other_endings": [], "bonding": "shortest distance across 2.80 Å (La–S, the film's atom first); contacts within 1.17 times their covalent radii and 0.7 Å of both atoms' shortest: La–S 15.4 per nm² at 2.80–3.45 Å, La–Si 8.0 per nm² at 2.97–3.50 Å, La–Cu 8.0 per nm² at 3.00–3.55 Å", "structure": {"cell_A": [[4.291, 5.966, 0.0], [-16.484, 11.931, 0.0], [0.0, 0.0, 44.8]], "symbols": "S S Si Cu S Cu Cu S Cu Si S S S S Si Cu S Cu Cu S Cu Si S S S S Si Cu S Cu Cu S Cu Si S S S S Si Cu S Cu Cu S Cu Si S S S S Si Cu S Cu Cu S Cu Si S S S S Si Cu S Cu Cu S Cu Si S S S S Si Cu S Cu Cu S Cu Si S S S S Si Cu S Cu Cu S Cu Si S S S S Si Cu S Cu Cu S Cu Si S S S S Si Cu S Cu Cu S Cu Si S S S S Si Cu S Cu Cu S Cu Si S S S S Si Cu S Cu Cu S Cu Si S S S S Si Cu S Cu Cu S Cu Si S S S S Si Cu S Cu Cu S Cu Si S S S S Si Cu S Cu Cu S Cu Si S S S S Si Cu S Cu Cu S Cu Si S S La La La La La La La La La La La La La La La La La La La La La La La La La La La La La La La La La La La La La La La La La La La La La La La La", "substrate_atoms": 192, "positions_from_the_learned_potential_A": [[-8.11, 8.29, 6.69], [-6.15, 11.16, 6.83], [-6.49, 9.25, 7.54], [-8.64, 6.3, 7.57], [-5.05, 8.29, 8.71], [-2.76, 8.93, 8.68], [-5.05, 5.96, 8.8], [-9.22, 11.24, 8.98], [-6.08, 8.96, 10.62], [-8.15, 6.1, 10.67], [-8.23, 8.19, 10.7], [-5.95, 11.27, 10.77], [-9.09, 11.27, 12.46], [-5.11, 8.2, 12.55], [-5.02, 6.11, 12.56], [-9.23, 8.96, 12.59], [-6.11, 11.24, 14.27], [-1.99, 5.98, 14.33], [-6.11, 8.96, 14.45], [-8.26, 8.26, 14.51], [-5.11, 5.97, 16.19], [-9.14, 9.09, 16.22], [-9.23, 11.18, 16.22], [-4.96, 8.28, 16.32], [-8.1, 8.28, 17.99], [-6.1, 11.18, 18.09], [-6.01, 9.09, 18.09], [-8.24, 5.97, 18.12], [-5.12, 8.26, 19.8], [-2.98, 8.96, 19.87], [-5.12, 5.98, 19.98], [-9.24, 11.24, 20.05], [-6.1, 8.96, 21.72], [-8.16, 6.11, 21.75], [-8.24, 8.2, 21.76], [-5.95, 11.27, 21.85], [-9.04, 11.25, 23.53], [-5.2, 8.21, 23.65], [-5.09, 6.12, 23.57], [-9.18, 8.96, 23.67], [-6.05, 11.29, 25.41], [-1.92, 6.05, 25.44], [-6.06, 8.95, 25.68], [-8.27, 8.43, 25.68], [-5.5, 6.58, 26.46], [-9.16, 9.07, 27.54], [-9.37, 11.31, 27.4], [-4.66, 8.36, 27.53], [-10.09, 14.26, 6.69], [-12.42, 11.16, 6.83], [-12.75, 9.25, 7.54], [-10.61, 12.27, 7.57], [-11.32, 8.29, 8.71], [-9.03, 8.93, 8.68], [-7.02, 11.92, 8.8], [-15.48, 11.24, 8.98], [-12.34, 8.96, 10.62], [-10.12, 12.06, 10.67], [-10.21, 14.16, 10.7], [-12.22, 11.27, 10.77], [-15.35, 11.27, 12.46], [-7.09, 14.16, 12.55], [-7.0, 12.07, 12.56], [-11.2, 14.92, 12.59], [-12.38, 11.24, 14.27], [-8.26, 5.98, 14.33], [-12.38, 8.96, 14.45], [-10.23, 14.22, 14.51], [-7.08, 11.94, 16.19], [-11.12, 15.05, 16.22], [-11.21, 17.15, 16.22], [-11.23, 8.28, 16.32], [-10.07, 14.25, 17.99], [-12.37, 11.18, 18.09], [-12.28, 9.09, 18.09], [-10.22, 11.94, 18.12], [-11.39, 8.26, 19.8], [-9.24, 8.96, 19.87], [-7.1, 11.95, 19.98], [-15.51, 11.24, 20.05], [-12.36, 8.96, 21.72], [-10.13, 12.07, 21.75], [-10.22, 14.16, 21.76], [-12.22, 11.27, 21.85], [-15.4, 11.31, 23.58], [-7.02, 14.14, 23.59], [-6.96, 12.06, 23.65], [-11.37, 15.02, 23.49], [-12.26, 11.15, 25.21], [-8.17, 6.18, 25.47], [-8.04, 14.79, 25.5], [-10.2, 14.27, 25.26], [-7.41, 12.32, 26.89], [-10.75, 14.7, 27.24], [-11.07, 16.96, 27.34], [-11.34, 8.5, 27.49], [0.13, 2.33, 6.69], [2.09, 5.19, 6.83], [1.75, 3.28, 7.54], [-0.4, 0.33, 7.57], [-13.29, 14.25, 8.71], [-11.01, 14.9, 8.68], [-13.29, 11.92, 8.8], [-0.97, 5.27, 8.98], [-14.32, 14.92, 10.62], [-16.39, 12.06, 10.67], [0.01, 2.23, 10.7], [2.29, 5.31, 10.77], [-0.84, 5.3, 12.46], [-13.35, 14.16, 12.55], [-13.27, 12.07, 12.56], [-0.99, 2.99, 12.59], [2.13, 5.27, 14.27], [-10.23, 11.95, 14.33], [2.13, 3.0, 14.45], [-0.01, 2.29, 14.51], [-13.35, 11.94, 16.19], [-0.9, 3.12, 16.22], [-0.99, 5.22, 16.22], [-13.21, 14.25, 16.32], [0.14, 2.32, 17.99], [2.14, 5.22, 18.09], [2.23, 3.12, 18.09], [0.0, 0.01, 18.12], [-13.37, 14.22, 19.8], [-11.22, 14.93, 19.87], [-13.36, 11.95, 19.98], [-1.0, 5.27, 20.05], [2.15, 2.99, 21.72], [0.09, 0.14, 21.75], [-0.0, 2.23, 21.76], [2.29, 5.3, 21.85], [-0.83, 5.27, 23.59], [-13.44, 14.16, 23.67], [-13.28, 12.07, 23.61], [-0.91, 2.94, 23.72], [2.17, 5.27, 25.42], [-10.14, 12.04, 25.38], [2.11, 2.96, 25.68], [-0.09, 2.39, 25.8], [-13.45, 12.03, 26.84], [-1.35, 3.01, 27.53], [-1.7, 5.22, 27.59], [-12.93, 14.14, 27.37], [-1.85, 8.29, 6.69], [-4.17, 5.19, 6.83], [-4.51, 3.28, 7.54], [-2.37, 6.3, 7.57], [-3.07, 2.32, 8.71], [-0.79, 2.97, 8.68], [1.22, 5.96, 8.8], [-7.24, 5.27, 8.98], [-4.1, 2.99, 10.62], [-1.88, 6.1, 10.67], [-1.97, 8.19, 10.7], [-3.97, 5.31, 10.77], [-7.11, 5.3, 12.46], [1.16, 8.2, 12.55], [1.24, 6.11, 12.56], [-2.96, 8.96, 12.59], [-4.14, 5.27, 14.27], [-0.01, 0.01, 14.33], [-4.13, 3.0, 14.45], [-1.99, 8.26, 14.51], [1.16, 5.97, 16.19], [-2.88, 9.09, 16.22], [-2.97, 11.18, 16.22], [-2.99, 2.32, 16.32], [-1.83, 8.28, 17.99], [-4.12, 5.22, 18.09], [-4.04, 3.12, 18.09], [-1.97, 5.97, 18.12], [-3.15, 2.29, 19.8], [-1.0, 3.0, 19.87], [1.14, 5.98, 19.98], [-7.27, 5.27, 20.05], [-4.12, 2.99, 21.72], [-1.89, 6.11, 21.75], [-1.98, 8.2, 21.76], [-3.98, 5.3, 21.85], [-7.16, 5.33, 23.56], [1.22, 8.16, 23.58], [1.26, 6.06, 23.68], [-3.12, 9.04, 23.49], [-4.11, 5.29, 25.25], [0.03, 0.12, 25.56], [0.07, 8.98, 25.34], [-2.06, 8.29, 25.31], [1.4, 4.72, 27.63], [-2.48, 8.92, 27.28], [-7.15, 5.26, 27.34], [0.98, 8.12, 27.22], [-10.82, 10.95, 38.11], [-9.01, 9.63, 35.36], [-8.32, 13.63, 32.46], [-10.4, 7.8, 30.11], [-12.49, 14.43, 38.11], [-10.68, 13.11, 35.36], [-13.93, 12.46, 32.13], [-11.14, 12.73, 29.46], [-8.67, 13.93, 38.11], [-6.86, 12.61, 35.36], [-10.88, 10.81, 32.47], [-8.18, 10.83, 29.96], [-14.64, 11.45, 38.11], [-12.83, 10.13, 35.36], [-11.14, 15.11, 32.52], [-13.29, 9.81, 29.4], [0.17, 3.0, 38.11], [-14.5, 13.6, 35.36], [-0.81, 0.84, 32.3], [1.09, 1.64, 28.66], [-1.5, 6.48, 38.11], [0.31, 5.15, 35.36], [-2.71, 3.97, 32.2], [-0.39, 4.28, 30.1], [2.32, 5.98, 38.11], [-12.36, 16.59, 35.36], [1.44, 3.73, 32.45], [-12.83, 16.14, 29.67], [-3.65, 3.49, 38.11], [-1.84, 2.17, 35.36], [-0.7, 7.03, 32.72], [1.62, 7.12, 29.79], [-5.32, 6.97, 38.11], [-3.51, 5.65, 35.36], [-2.23, 10.33, 32.18], [-4.47, 4.45, 28.41], [-7.0, 10.45, 38.11], [-5.19, 9.13, 35.36], [-8.5, 7.59, 32.51], [-6.86, 7.62, 29.19], [-3.18, 9.96, 38.11], [-1.37, 8.63, 35.36], [-4.6, 7.19, 32.3], [-2.6, 7.27, 29.79], [-9.15, 7.47, 38.11], [-7.33, 6.15, 35.36], [-6.22, 10.46, 32.34], [-4.41, 10.48, 29.75]], "relaxed_positions_A": [[-8.11, 8.29, 6.69], [-6.15, 11.16, 6.83], [-6.49, 9.25, 7.54], [-8.64, 6.3, 7.57], [-5.05, 8.29, 8.71], [-2.76, 8.93, 8.68], [-5.05, 5.96, 8.8], [-9.22, 11.24, 8.98], [-6.08, 8.96, 10.62], [-8.15, 6.1, 10.67], [-8.23, 8.19, 10.7], [-5.95, 11.27, 10.77], [-9.09, 11.27, 12.46], [-5.11, 8.2, 12.55], [-5.02, 6.11, 12.56], [-9.23, 8.96, 12.59], [-6.11, 11.24, 14.27], [-1.99, 5.98, 14.33], [-6.11, 8.96, 14.45], [-8.26, 8.26, 14.51], [-5.11, 5.97, 16.19], [-9.14, 9.09, 16.22], [-9.23, 11.18, 16.22], [-4.96, 8.28, 16.32], [-8.1, 8.28, 17.99], [-6.1, 11.18, 18.09], [-6.01, 9.09, 18.09], [-8.24, 5.97, 18.12], [-5.12, 8.26, 19.8], [-2.98, 8.96, 19.87], [-5.12, 5.98, 19.98], [-9.24, 11.24, 20.05], [-6.1, 8.96, 21.72], [-8.16, 6.11, 21.75], [-8.24, 8.2, 21.76], [-5.95, 11.27, 21.85], [-9.05, 11.26, 23.52], [-5.18, 8.22, 23.65], [-5.05, 6.13, 23.58], [-9.19, 8.96, 23.68], [-6.07, 11.29, 25.41], [-1.92, 6.07, 25.43], [-6.03, 8.98, 25.69], [-8.23, 8.42, 25.65], [-5.42, 6.63, 26.54], [-9.07, 9.05, 27.53], [-9.28, 11.28, 27.39], [-4.68, 8.46, 27.54], [-10.09, 14.26, 6.69], [-12.42, 11.16, 6.83], [-12.75, 9.25, 7.54], [-10.61, 12.27, 7.57], [-11.32, 8.29, 8.71], [-9.03, 8.93, 8.68], [-7.02, 11.92, 8.8], [-15.48, 11.24, 8.98], [-12.34, 8.96, 10.62], [-10.12, 12.06, 10.67], [-10.21, 14.16, 10.7], [-12.22, 11.27, 10.77], [-15.35, 11.27, 12.46], [-7.09, 14.16, 12.55], [-7.0, 12.07, 12.56], [-11.2, 14.92, 12.59], [-12.38, 11.24, 14.27], [-8.26, 5.98, 14.33], [-12.38, 8.96, 14.45], [-10.23, 14.22, 14.51], [-7.08, 11.94, 16.19], [-11.12, 15.05, 16.22], [-11.21, 17.15, 16.22], [-11.23, 8.28, 16.32], [-10.07, 14.25, 17.99], [-12.37, 11.18, 18.09], [-12.28, 9.09, 18.09], [-10.22, 11.94, 18.12], [-11.39, 8.26, 19.8], [-9.24, 8.96, 19.87], [-7.1, 11.95, 19.98], [-15.51, 11.24, 20.05], [-12.36, 8.96, 21.72], [-10.13, 12.07, 21.75], [-10.22, 14.16, 21.76], [-12.22, 11.27, 21.85], [-15.4, 11.3, 23.58], [-7.03, 14.15, 23.6], [-6.97, 12.06, 23.65], [-11.33, 15.0, 23.55], [-12.29, 11.16, 25.26], [-8.23, 6.17, 25.41], [-8.02, 14.82, 25.54], [-10.17, 14.24, 25.31], [-7.26, 12.3, 27.09], [-10.86, 14.7, 27.24], [-11.17, 16.92, 27.31], [-11.28, 8.53, 27.51], [0.13, 2.33, 6.69], [2.09, 5.19, 6.83], [1.75, 3.28, 7.54], [-0.4, 0.33, 7.57], [-13.29, 14.25, 8.71], [-11.01, 14.9, 8.68], [-13.29, 11.92, 8.8], [-0.97, 5.27, 8.98], [-14.32, 14.92, 10.62], [-16.39, 12.06, 10.67], [0.01, 2.23, 10.7], [2.29, 5.31, 10.77], [-0.84, 5.3, 12.46], [-13.35, 14.16, 12.55], [-13.27, 12.07, 12.56], [-0.99, 2.99, 12.59], [2.13, 5.27, 14.27], [-10.23, 11.95, 14.33], [2.13, 3.0, 14.45], [-0.01, 2.29, 14.51], [-13.35, 11.94, 16.19], [-0.9, 3.12, 16.22], [-0.99, 5.22, 16.22], [-13.21, 14.25, 16.32], [0.14, 2.32, 17.99], [2.14, 5.22, 18.09], [2.23, 3.12, 18.09], [0.0, 0.01, 18.12], [-13.37, 14.22, 19.8], [-11.22, 14.93, 19.87], [-13.36, 11.95, 19.98], [-1.0, 5.27, 20.05], [2.15, 2.99, 21.72], [0.09, 0.14, 21.75], [-0.0, 2.23, 21.76], [2.29, 5.3, 21.85], [-0.84, 5.28, 23.56], [-13.43, 14.16, 23.68], [-13.27, 12.07, 23.63], [-0.92, 2.95, 23.73], [2.09, 5.27, 25.45], [-10.16, 12.0, 25.41], [2.07, 2.96, 25.68], [-0.11, 2.36, 25.79], [-13.43, 11.91, 27.03], [-1.28, 3.06, 27.55], [-1.65, 5.27, 27.56], [-13.02, 14.11, 27.33], [-1.85, 8.29, 6.69], [-4.17, 5.19, 6.83], [-4.51, 3.28, 7.54], [-2.37, 6.3, 7.57], [-3.07, 2.32, 8.71], [-0.79, 2.97, 8.68], [1.22, 5.96, 8.8], [-7.24, 5.27, 8.98], [-4.1, 2.99, 10.62], [-1.88, 6.1, 10.67], [-1.97, 8.19, 10.7], [-3.97, 5.31, 10.77], [-7.11, 5.3, 12.46], [1.16, 8.2, 12.55], [1.24, 6.11, 12.56], [-2.96, 8.96, 12.59], [-4.14, 5.27, 14.27], [-0.01, 0.01, 14.33], [-4.13, 3.0, 14.45], [-1.99, 8.26, 14.51], [1.16, 5.97, 16.19], [-2.88, 9.09, 16.22], [-2.97, 11.18, 16.22], [-2.99, 2.32, 16.32], [-1.83, 8.28, 17.99], [-4.12, 5.22, 18.09], [-4.04, 3.12, 18.09], [-1.97, 5.97, 18.12], [-3.15, 2.29, 19.8], [-1.0, 3.0, 19.87], [1.14, 5.98, 19.98], [-7.27, 5.27, 20.05], [-4.12, 2.99, 21.72], [-1.89, 6.11, 21.75], [-1.98, 8.2, 21.76], [-3.98, 5.3, 21.85], [-7.15, 5.33, 23.54], [1.21, 8.18, 23.58], [1.26, 6.08, 23.68], [-3.09, 9.03, 23.53], [-4.11, 5.3, 25.27], [-0.05, 0.08, 25.53], [0.11, 8.99, 25.38], [-2.02, 8.32, 25.35], [1.24, 4.74, 27.66], [-2.5, 9.05, 27.28], [-7.13, 5.34, 27.26], [1.02, 8.18, 27.26], [-11.86, 10.29, 38.34], [-10.04, 8.97, 35.59], [-8.25, 13.81, 32.54], [-10.27, 7.92, 30.13], [-13.53, 13.77, 38.34], [-11.72, 12.45, 35.59], [-13.88, 11.91, 32.25], [-11.27, 12.62, 29.33], [-9.71, 13.28, 38.34], [-7.9, 11.95, 35.59], [-10.34, 10.85, 32.62], [-8.1, 10.95, 30.01], [-15.68, 10.79, 38.34], [-13.86, 9.47, 35.59], [-11.56, 14.76, 32.41], [-13.37, 9.77, 29.38], [-0.87, 2.34, 38.34], [-15.54, 12.95, 35.59], [-1.05, 0.41, 32.49], [1.07, 1.53, 28.76], [-2.54, 5.82, 38.34], [-0.73, 4.5, 35.59], [-3.03, 3.79, 32.4], [-0.45, 4.42, 30.11], [1.28, 5.32, 38.34], [-13.39, 15.93, 35.59], [1.14, 3.15, 32.66], [-13.02, 16.07, 29.64], [-4.69, 2.84, 38.34], [-2.87, 1.51, 35.59], [-0.67, 6.86, 32.71], [1.68, 7.21, 29.8], [-6.36, 6.32, 38.34], [-4.55, 4.99, 35.59], [-2.27, 10.31, 32.35], [-4.46, 4.46, 28.59], [-8.04, 9.8, 38.34], [-6.22, 8.47, 35.59], [-8.44, 7.53, 32.66], [-6.73, 7.65, 29.44], [-4.22, 9.3, 38.34], [-2.4, 7.98, 35.59], [-4.64, 6.97, 32.45], [-2.45, 7.47, 29.82], [-10.18, 6.81, 38.34], [-8.37, 5.49, 35.59], [-6.3, 10.41, 32.5], [-4.54, 10.72, 29.54]], "largest_force_eV_per_A": 0.391}, "notes_on_the_results": {"warnings": ["The joined cell has rearranged, moving an atom of Cu in Cu₂SiS₃ by 1.3 Å and an atom of La in La by 1.3 Å, and another search could end elsewhere.", "Alone, the slab of La has rearranged, moving an atom of La by 1.6 Å. Its bare levels are that slab's, and the work is measured against it.", "In the joined cell, through much of the slab of La, some distances between neighbours have changed by about 0.4 Å beyond any strain, so it may no longer have the structure that is named.", "Relaxation hadn't settled in the joined cell (0.39 eV/Å)."]}, "run_times": ["structure search with the learned potential PET-MAD and D3 (240 atoms): 560 s on 16 vCPUs (AMD EPYC).", "r²SCAN+rVV10 potentials and edges of a bulk crystal in our DFT code (12 atoms): 11 s on 16 vCPUs (AMD EPYC).", "HSE06 band edges of a bulk crystal in our DFT code (12 atoms): 19 s on 16 vCPUs (AMD EPYC).", "r²SCAN+rVV10 relaxation of a slab in our DFT code (240 atoms): 15,046 s on 16 vCPUs (Intel Xeon).", "r²SCAN+rVV10 relaxation of a slab in our DFT code, 4 runs (48 to 240 atoms): 648 to 19,343 s each on 16 vCPUs (Intel Xeon).", "r²SCAN+rVV10 single point of a slab in our DFT code (240 atoms): 2,947 s on 60 vCPUs (Intel Xeon).", "r²SCAN+rVV10 relaxation of a slab in our DFT code (192 atoms): 557 s on 16 vCPUs (Intel Xeon).", "r²SCAN+rVV10 single point of a slab in our DFT code (192 atoms): 315 s on 16 vCPUs (Intel Xeon).", "r²SCAN+rVV10 single point of a slab in our DFT code (48 atoms): 282 s on 16 vCPUs (Intel Xeon)."]}